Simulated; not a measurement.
{"formula": "In2GeS4", "space_group": "Pnma", "property": "lattice thermal conductivity", "of": {"temperature_K": 300}, "method": {"name": "the phonons' Boltzmann equation with three-phonon, four-phonon and isotope scattering, and wave-like tunnelling between branches, on forces from r²SCAN", "program": "The DFT code, phono3py 4.13 and FourPhonon 1.3, with our own scripts for the force constants", "known_error": "In our test of r²SCAN near 300 K on 44 crystals that are bonded in three dimensions, it lay typically 13% above single crystals' measured values and 50% above polycrystals', and one in ten was off by a factor of 2."}, "notes": ["The crystal is taken as perfectly ordered, and any mixing of its elements on one kind of site, as in a solid solution, would usually lower the conductivity, and greatly if their masses differ widely.", "The conductivity is a mean over directions, for the perfect lattice as it is at 0 K, whether or not that survives to this temperature.", "The force constants were fitted to the forces in 50 randomly displaced supercells, with Born charges found by perturbation theory with r²SCAN.", "The strongest bonds set the cubic forces' share, which says little of a loosely held atom.", "The carriers' medians are weighted by the heat that each mode carries, and that of the free path needn't be the product of the other two. These medians follow whichever modes still carry the heat, so more scattering can raise them.", "The carriers' speed along a direction is only its part that way, and the figures that name no direction are of the mean.", "Branches are counted from the lowest at each wavevector.", "The phonons' mesh has 325 wavevectors, and a listed mode's share of the heat is that of all its equivalent wavevectors together. The modes nearest Γ also stand for the longer waves that the mesh misses, so their shares, and those of the lowest frequencies, depend on the mesh.", "Tunnelling between branches is in the conductivity, and is left out of the shares of the heat and of the medians.", "The grains' walls are taken to scatter every phonon. The values by axis within one grain have the bulk crystal's tunnelling.", "An element's sites are numbered in the order in which the structure lists them.", "Wavevectors q are in the reciprocal axes of the conventional cell."], "structure": {"cell": {"a": 12.707, "b": 3.891, "c": 12.839}, "sites": [["In", "4c", 0.0711, 0.25, 0.0955], ["In", "4c", 0.1247, 0.25, 0.6371], ["Ge", "4c", 0.3189, 0.25, 0.8662], ["S", "4c", 0.0889, 0.25, 0.4478], ["S", "4c", 0.265, 0.25, 0.1877], ["S", "4c", 0.3803, 0.25, 0.4741], ["S", "4c", 0.4673, 0.25, 0.7421]], "relaxed_in": "r²SCAN", "starting_structure": "a guess, made by putting other elements into another crystal's structure, and relaxing or resizing it with learned potentials"}, "values": {"conductivity_W_per_m_K": 2.2, "conductivity_by_axis_W_per_m_K": {"a": 1.1, "b": 3.8, "c": 1.9}, "isotopically_pure_conductivity_W_per_m_K": 2.3, "conductivity_in_100_nm_grains_W_per_m_K": 1.6, "conductivity_by_axis_within_one_100_nm_grain_W_per_m_K": {"a": 0.68, "b": 3.0, "c": 1.1}, "frequency_below_which_heat_is_carried_in_100_nm_grains_cm-1": {"50%": 51, "90%": 107}, "percent_of_heat_by_the_lowest_three_branches_in_100_nm_grains": 38, "lattice_thermal_diffusivity_mm2_per_s": 1.3, "isochoric_heat_capacity_MJ_per_m3_K": 1.69, "heat_carriers": {"median_free_path_nm": 27, "median_speed_km_per_s": 1.8, "median_lifetime_ps": 15, "percent_of_heat_capacity_that_carries_half_the_heat": 0.87}, "heat_carriers_along_the_best_direction": {"median_speed_km_per_s": 1.4, "median_lifetime_ps": 7.8, "percent_of_heat_capacity_that_carries_half_the_heat": 2.2}, "heat_carriers_along_the_worst_direction": {"median_speed_km_per_s": 1.4, "median_lifetime_ps": 31, "percent_of_heat_capacity_that_carries_half_the_heat": 0.13}, "frequency_below_which_heat_is_carried_cm-1": {"50%": 36, "90%": 95}, "percent_of_heat_by_frequency_cm-1": {"0 to 20": 19, "20 to 40": 35, "40 to 60": 17, "60 to 80": 11, "80 to 100": 11, "100 to 120": 4, "over 120": 5}, "percent_of_heat_by_branch": {"1": 19, "2": 16, "3": 19, "4": 3, "5": 3, "6": 2, "7 to 84": 37}, "modes_that_carry_the_most_heat": [{"branch": 3, "at": "q = (0, 0, 1/5)", "equivalent_wavevectors": 2, "frequency_cm-1": 22, "speed_km_per_s": 4.1, "lifetime_ps": 90, "percent_of_heat": 5.0}, {"branch": 3, "at": "q = (0, 1/13, 0)", "equivalent_wavevectors": 2, "frequency_cm-1": 31, "speed_km_per_s": 4.3, "lifetime_ps": 34, "percent_of_heat": 2.9}, {"branch": 2, "at": "q = (0, 1/13, 1/5)", "equivalent_wavevectors": 4, "frequency_cm-1": 21, "speed_km_per_s": 2.4, "lifetime_ps": 65, "percent_of_heat": 2.5}, {"branch": 3, "at": "q = (1/5, 1/13, 0)", "equivalent_wavevectors": 4, "frequency_cm-1": 34, "speed_km_per_s": 3.8, "lifetime_ps": 24, "percent_of_heat": 2.4}, {"branch": 2, "at": "q = (1/5, 1/13, 1/5)", "equivalent_wavevectors": 8, "frequency_cm-1": 23, "speed_km_per_s": 2.2, "lifetime_ps": 40, "percent_of_heat": 2.3}, {"branch": 3, "at": "q = (1/5, 0, 1/5)", "equivalent_wavevectors": 4, "frequency_cm-1": 27, "speed_km_per_s": 3.2, "lifetime_ps": 33, "percent_of_heat": 2.0}, {"branch": 1, "at": "q = (0, 0, 1/5)", "equivalent_wavevectors": 2, "frequency_cm-1": 10, "speed_km_per_s": 1.9, "lifetime_ps": 150, "percent_of_heat": 1.9}, {"branch": 3, "at": "q = (1/5, 0, 0)", "equivalent_wavevectors": 2, "frequency_cm-1": 18, "speed_km_per_s": 3.2, "lifetime_ps": 52, "percent_of_heat": 1.8}], "heat_capacity_weighted_anharmonic_linewidth_percent_of_frequency": 2.4, "cubic_forces_at_classical_thermal_displacements_percent_of_harmonic": 18, "four_phonon_percent_of_heat_carrying_phonons_scattering": 6, "tunnelling_percent_of_conductivity": 8}, "ground_state": {"method": "r²SCAN", "program": "dft", "energy_above_hull_meV_per_atom": 43, "magnetic_order": "none"}, "notes_on_the_results": {"notes": ["The conductivity would be 6% higher without four-phonon scattering, and 3% lower in the relaxation-time approximation.", "Our own correction for the longest sound waves, which phono3py's mesh samples poorly, gives 13% of the conductivity.", "Tunnelling isn't calculated again for the mean values without four-phonon scattering, with one isotope of each element and in grains, but is held at 0.18 W/(m K).", "By the fitted force constants, the lowest optical mode at Γ is 37 cm⁻¹, moving the atoms mostly along b, with 66% of its kinetic energy on In (56% on In1), 23% on S (15% on S3) and 11% on Ge; and the lowest mode of the waves that double the cell, at q = (1/2, 0, 0), is 24 cm⁻¹, moving the atoms mostly along c, with 55% of its kinetic energy on In (28% on In2 and 27% on In1), 27% on S and 19% on Ge. Under 40 cm⁻¹ the fit can be off by tens of cm⁻¹, and can hide a weak instability.", "A separate calculation of its harmonic spectrum, by frozen waves, found no imaginary mode at its own wavevectors.", "The remaining notes are on the crystal's structure and ground state.", "At its size, the gap in r²SCAN is typically 20 to 40% too narrow, by our tests, and can be under half the real one."]}, "run_times": {"this_property": ["Drawing of randomly displaced supercells: 2 s on 4 vCPUs (AMD EPYC).", "r²SCAN single point, 54 runs: from 19 s (84 atoms, 5 k-points) to 94 s (140 atoms, 2×2×2 k-mesh) on 16 vCPUs, summing to 40 min.", "r²SCAN DFPT permittivity and Born charges with their ground state (28 atoms, 40 k-points, 176-point k-mesh for the density and further k-points of its own for the field's response): 5.2 min on 16 vCPUs (AMD EPYC).", "phono3py and FourPhonon, phonon Boltzmann transport with three-phonon scattering and randomly sampled four-phonon processes, after a fit of force constants to given forces (28 atoms, 325 three-phonon q-points): 6.5 min on 16 vCPUs (Intel Xeon).", "Together these used 14 vCPU-hours."]}}